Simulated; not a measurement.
{"series": "The (11-24) twin boundary in WC type crystals", "what_changes": "the crystal", "about": "These values are gathered from the members' own records, and the series may have further members that aren't given here. A pair of members is compared in the methods that have both. The methods disagree on it if two put it in opposite orders, each by more than any stated margin, and it's otherwise too close to tell if one is within that margin. Signs are counted likewise. A percentage is null where the mean size is within the margin. Agreement between methods doesn't show that they're right.", "quantities": [{"quantity": "the boundary's energy, in J/m²", "methods_and_checks": ["DFT at 0 K in the DFT code, on the lowest form that a search with potentials found, but for any that was set aside. r²SCAN relaxed it, and PBEsol and RPBE are single points, scaled to their own bulk volumes. The boundary has the crystal's own composition. The parted faces keep the boundary's repeat, with no larger reconstruction, and may keep part of the boundary. A larger repeat or a further search may find a weaker cut. Our energies of conducting compounds' boundaries have no lab check, as we found no usable measurement."], "members": [{"member": "MoP", "r²SCAN": 1.825, "PBEsol": 1.811, "RPBE": 1.614}, {"member": "TaN", "r²SCAN": 2.735, "PBEsol": 2.702, "RPBE": 2.339}, {"member": "WC", "note": "Few or none of the search's random starts led straight to this form, so a lower one may well exist.", "r²SCAN": 3.775, "PBEsol": 3.636, "RPBE": 3.445}], "agreement": {"margin": 0.02, "all methods": {"on_each_member's_sign": {"agree": 3, "disagree": 0}, "on_each_pair's_order": {"agree": 3, "disagree": 0}}, "PBEsol against r²SCAN": {"on_each_member's_sign": {"agree": 3, "disagree": 0}, "on_each_pair's_order": {"agree": 3, "disagree": 0}, "mean_difference": -0.062, "mean_absolute_difference_as_percent_of_the_mean_size": 2.2, "mean_absolute_difference_in_changes_between_members_as_percent_of_their_mean_size": 6.4}, "RPBE against r²SCAN": {"on_each_member's_sign": {"agree": 3, "disagree": 0}, "on_each_pair's_order": {"agree": 3, "disagree": 0}, "mean_difference": -0.312, "mean_absolute_difference_as_percent_of_the_mean_size": 11.2, "mean_absolute_difference_in_changes_between_members_as_percent_of_their_mean_size": 9.5}}}, {"quantity": "the work of separation, in J/m²", "methods_and_checks": ["DFT at 0 K in the DFT code, on the lowest form that a search with potentials found, but for any that was set aside. r²SCAN relaxed it, and PBEsol and RPBE are single points, scaled to their own bulk volumes. The boundary has the crystal's own composition. The parted faces keep the boundary's repeat, with no larger reconstruction, and may keep part of the boundary. A larger repeat or a further search may find a weaker cut. Our energies of conducting compounds' boundaries have no lab check, as we found no usable measurement."], "members": [{"member": "MoP", "r²SCAN": 2.91, "PBEsol": 3.39, "RPBE": 2.32}, {"member": "TaN", "r²SCAN": 3.84, "PBEsol": 4.18, "RPBE": 3.03}, {"member": "WC", "note": "Few or none of the search's random starts led straight to this form, so a lower one may well exist.", "r²SCAN": 5.13, "PBEsol": 5.85, "RPBE": 4.39}], "agreement": {"margin": 0.04, "all methods": {"on_each_member's_sign": {"agree": 3, "disagree": 0}, "on_each_pair's_order": {"agree": 3, "disagree": 0}}, "PBEsol against r²SCAN": {"on_each_member's_sign": {"agree": 3, "disagree": 0}, "on_each_pair's_order": {"agree": 3, "disagree": 0}, "mean_difference": 0.513, "mean_absolute_difference_as_percent_of_the_mean_size": 13.0, "mean_absolute_difference_in_changes_between_members_as_percent_of_their_mean_size": 17.1}, "RPBE against r²SCAN": {"on_each_member's_sign": {"agree": 3, "disagree": 0}, "on_each_pair's_order": {"agree": 3, "disagree": 0}, "mean_difference": -0.713, "mean_absolute_difference_as_percent_of_the_mean_size": 18.0, "mean_absolute_difference_in_changes_between_members_as_percent_of_their_mean_size": 9.9}}}, {"quantity": "the excess volume, in Å³/Å²", "methods_and_checks": ["DFT at 0 K in the DFT code, on the lowest form that a search with potentials found, but for any that was set aside. r²SCAN relaxed it, and PBEsol and RPBE are single points, scaled to their own bulk volumes. The boundary has the crystal's own composition. The parted faces keep the boundary's repeat, with no larger reconstruction, and may keep part of the boundary. A larger repeat or a further search may find a weaker cut. Our energies of conducting compounds' boundaries have no lab check, as we found no usable measurement."], "members": [{"member": "MoP", "r²SCAN": 0.28}, {"member": "TaN", "r²SCAN": 0.3}, {"member": "WC", "note": "Few or none of the search's random starts led straight to this form, so a lower one may well exist.", "r²SCAN": 0.11}]}]}